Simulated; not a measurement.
{"property": "how strain changes a point defect's energies", "host": "wurtzite AlN", "formula": "AlN", "defect": "Mg on a site of Al paired with S on a site of N", "symbol": "Mg_Al–S_N", "method": "Plane-wave PAW DFT, in a supercell of 300 sites with one k-point at Γ, Gaussian smearing of 0.01 eV and no symmetry, at 0 K and without vibrations, dispersion or spin–orbit coupling. Each charge starts from its own lowest site, structure and spin, which a search of many sites, rebonded shapes and random moves had found in r²SCAN and HSE06, without strain and with an older build. HSE06 relaxed the atoms to 0.005 eV/Å without strain, and to 0.01 at each strain of the series. DD-r²SCAN and r²SCAN each moved the atoms again, without strain. Each method has its own lattice and elastic constants, and its cutoff's middle is 510 eV in HSE06, 570 eV in DD-r²SCAN and 570 eV in r²SCAN. DD-r²SCAN is a dielectric-dependent global hybrid on r²SCAN, whose 23.6% of exact exchange is the inverse of r²SCAN's optical permittivity. G₀W₀ gives only the slope of the host's gap, on r²SCAN's orbitals and lattice and among 6×6×2 k-points, and warned that its gap or screening isn't converged. Each relaxed cell was searched for lower electronic states, with an open shell's net spin held. A strained one starts from the unstrained structure and magnetic order, so another form may come lower under strain. Dipoles come from the stress less the perfect supercell's, averaged over the defect's own symmetry. Charged formation energies have Kumagai and Oba's correction, with r²SCAN's static permittivity and its slope in the strain. Their dipoles take the band edge's own slope, in place of the program's estimated offset.", "known_error": "Against measurements, and as a share of their mean size, HSE06 missed the volumes of 12 dopants in Si, Ge, GaAs and diamond by 20% on average, the pressure shifts of 16 levels in Si, Ge, GaAs and InP by 19%, and the traceless dipoles of 6 defects in Si and diamond by 26%, with every clear sign right. Most of those levels' shifts are largely the band's own. No other host was checked, and so no oxide or nitride.", "definitions": "Strain and stress are positive in tension. The conventional cell's a lies along x and its b in the plane of x and y, and tensors are listed as xx, yy, zz, yz, xz and xy. The elastic dipole is minus the formation energy's slope in the strain, with the atoms' chemical potentials fixed. The relaxation volume is that energy's slope in the pressure, where 1 Å³ is 6.24 meV/GPa. It's the crystal's change of volume at a fixed number of sites. An atom's listed neighbours are only its nearest, and may leave out bonds that are over about a tenth longer. A charged defect's values depend on where its electrons go, and have the Fermi level tied to the valence band's top unless they name the conduction band. Where a strain splits either edge, dipoles and slopes take its mean, while the series takes the highest valence state and the lowest conduction one. Under biaxial strain the crystal is a film on the named plane with a free face, and under uniaxial stress a bar along the named direction with free sides, both by linear elasticity. Slopes are for the printed orientation under each equivalent plane or direction. The series takes at each sign the one that lowers the energy most, as if the defect could turn. Each charge is oriented and turned by itself, so the difference of two charges' printed slopes needn't be a level's. The values hold only for the printed form and its copies under the host's symmetry. Any form on an unlike site or along an unlike bond (basal instead of along c, or the reverse) wasn't strained, though it can lie close in energy and have slopes of the other sign.", "notes": [], "host_crystal": {"space_group": "P6_3mc", "a_b_c_Å": {"HSE06": [3.105, 3.105, 4.968], "DD-r²SCAN": [3.094, 3.094, 4.951], "r²SCAN": [3.107, 3.107, 4.979]}, "volume_per_atom_Å3": {"HSE06": 10.37, "DD-r²SCAN": 10.26, "r²SCAN": 10.41}, "bulk_modulus_GPa": {"HSE06": 212, "DD-r²SCAN": 220, "r²SCAN": 210}, "elastic_constants_in_HSE06_GPa": {"C11": 406, "C12": 140, "C13": 110, "C33": 381, "C44": 123, "C66": 133}, "band_gap_eV": {"HSE06": 5.62, "DD-r²SCAN": 6.79, "r²SCAN": 4.91}, "gap_under_pressure_meV_per_GPa": {"HSE06": 43.7, "DD-r²SCAN": 43.8, "r²SCAN": 42.1, "G₀W₀": 47.5}, "dipole_to_add_per_unit_charge_for_the_conduction_band_in_HSE06_eV": [12.2, 12.2, 4.4, 0.0, 0.0, 0.0]}, "states": [{"charge": 1, "net_spin_μB": 1, "structure_in_HSE06": {"point_group_within_0.04_Å": "m", "in_words": "One Mg has 2 N at 1.96 Å, 1 N at 2.11 Å, 1 S at 2.35 Å and 3 Al at 2.71 to 2.79 Å, and lies 0.59 Å from a site of Al, which in the perfect crystal has 4 neighbours at a mean 1.89 Å. One S has 3 Al at 2.19 to 2.22 Å and 1 Mg at 2.35 Å, and lies on a site of N, which in the perfect crystal has 4 neighbours at a mean 1.89 Å. The host's other largest moves are Al by 0.31 Å. The largest moments, in μB, are 0.61 on N.", "nearest_atoms_Å": ["Mg -0.05 0.03 -1.17", "S 0.05 -0.03 1.18", "N -1.72 -1.00 -1.28", "N 0.01 1.99 -1.28", "N 1.78 -1.02 -1.26", "Al 1.81 -1.04 2.01", "Al -1.76 -1.03 1.96", "Al 0.01 2.05 1.96", "Al -1.64 -0.95 -3.13", "Al 0.00 1.90 -3.13", "Al 1.59 -0.92 -3.21"]}, "Bader_charges_and_volumes_in_HSE06": "Mg +1.68 e and 4.7 Å³; S -1.65 e and 23.6 Å³; the perfect host's Al +2.48 e and 3.7 Å³; the perfect host's N -2.48 e and 17.0 Å³", "elastic_dipole_eV": {"HSE06": [20.6, 21.5, 22.5, -1.2, 2.0, 0.8], "DD-r²SCAN": [21.5, 22.4, 23.1, -1.2, 2.1, 0.8], "r²SCAN": [20.0, 21.4, 22.8, -0.9, 1.6, 1.2]}, "relaxation_volume_Å3": {"HSE06": 16.3, "DD-r²SCAN": 16.3, "r²SCAN": 16.4}, "relaxation_volume_with_the_Fermi_level_at_the_conduction_band_Å3": {"HSE06": 23.3, "DD-r²SCAN": 23.3, "r²SCAN": 23.2}, "slopes_of_the_formation_energy": {"meV_per_%_of_biaxial_strain": {"(0 0 1)": {"HSE06": -291, "DD-r²SCAN": -309, "r²SCAN": -289}}, "meV_per_%_of_strain_under_uniaxial_stress": {"[1 0 0], [0 1 0]": {"HSE06": -97, "DD-r²SCAN": -104, "r²SCAN": -94}, "[1 1 0]": {"HSE06": -116, "DD-r²SCAN": -122, "r²SCAN": -120}}}}, {"charge": 0, "net_spin_μB": 0, "structure_in_HSE06": {"point_group_within_0.1_Å": "3m", "in_words": "One Mg has 3 N at 1.99 Å, 1 S at 2.34 Å and 3 Al at 2.76 Å, and lies 0.49 Å from a site of Al, which in the perfect crystal has 4 neighbours at a mean 1.89 Å. One S has 3 Al at 2.19 Å and 1 Mg at 2.34 Å, and lies on a site of N, which in the perfect crystal has 4 neighbours at a mean 1.89 Å.", "nearest_atoms_Å": ["Mg 0.00 0.00 -1.17", "S 0.00 0.00 1.17", "N 1.71 -0.99 -1.36", "N -1.71 -0.99 -1.36", "N 0.00 1.98 -1.36", "Al 1.79 -1.03 1.89", "Al -1.79 -1.03 1.89", "Al 0.00 2.07 1.89", "Al 1.61 -0.93 -3.20", "Al -1.61 -0.93 -3.20", "Al 0.00 1.86 -3.20"]}, "Bader_charges_and_volumes_in_HSE06": "Mg +1.68 e and 4.6 Å³; S -1.70 e and 23.3 Å³", "elastic_dipole_eV": {"HSE06": [23.2, 23.2, 17.9, 0.0, 0.0, 0.0], "DD-r²SCAN": [24.1, 24.1, 18.4, 0.0, 0.0, 0.0], "r²SCAN": [23.2, 23.2, 17.7, 0.0, 0.0, 0.0]}, "relaxation_volume_Å3": {"HSE06": 16.0, "DD-r²SCAN": 16.0, "r²SCAN": 16.2}, "slopes_of_the_formation_energy": {"meV_per_%_of_biaxial_strain": {"(0 0 1)": {"HSE06": -361, "DD-r²SCAN": -378, "r²SCAN": -367}}, "meV_per_%_of_strain_under_uniaxial_stress": {"[1 0 0], [1 1 0], [0 1 0]": {"HSE06": -128, "DD-r²SCAN": -135, "r²SCAN": -131}}}}], "levels": [{"transition": "(+1/0)", "notes": ["In r²SCAN it lies outside the gap."], "above_the_valence_band_eV": {"HSE06": 0.29, "DD-r²SCAN": 0.79, "r²SCAN": -0.1}, "growth_of_its_distance_from_the_valence_band_meV_per_GPa": {"HSE06": -2, "DD-r²SCAN": -2, "r²SCAN": -2}, "growth_of_its_distance_from_the_conduction_band_meV_per_GPa": {"HSE06": 45, "DD-r²SCAN": 46, "r²SCAN": 44}}], "agreement_of_the_methods": "Each of the defect's volumes and slopes has 3 methods. Of the 9 that aren't close to zero, they agree on every sign, and their range is a median 5% of the largest size.", "series_in_HSE06": {"hydrostatic_pressure": {"volume_change_%": [-1.5, 0.0, 1.5], "pressure_GPa": [3.27, 0.0, -3.08], "band_gap_eV": [5.761, 5.623, 5.485], "charge_+1": {"change_in_formation_energy_meV": [326, 0, -320], "the_same_at_the_conduction_band_meV": [465, 0, -458], "mean_distance_from_Mg_to_its_3_nearest_N_Å": [2.0, 2.012, 2.024], "mean_distance_from_S_to_its_3_nearest_Al_Å": [2.203, 2.212, 2.221]}, "charge_0": {"change_in_formation_energy_meV": [321, 0, -315], "mean_distance_from_Mg_to_its_3_nearest_N_Å": [1.977, 1.988, 1.998], "mean_distance_from_S_to_its_3_nearest_Al_Å": [2.179, 2.188, 2.198]}, "(+1/0)_above_the_valence_band_eV": [0.285, 0.29, 0.295]}, "biaxial_strain_on_(0 0 1)": {"strain_%": [-2.0, -1.0, 0.0, 1.0, 2.0], "stress_GPa": [-10.51, -5.05, 0.0, 4.65, 8.92], "volume_change_per_unit_strain": 1.42, "band_gap_eV": [6.014, 5.84, 5.623, 5.405, 5.189], "rise_of_the_valence_top_beyond_its_mean_slope_meV": [28, -2, 0, -4, -15], "charge_+1": {"change_in_formation_energy_meV": [587, 283, 0, -297, -605], "the_same_at_the_conduction_band_meV": [978, 500, 0, -515, -1039], "mean_distance_from_Mg_to_its_3_nearest_N_Å": [1.974, 1.993, 2.012, 2.033, 2.054], "mean_distance_from_S_to_its_3_nearest_Al_Å": [2.186, 2.199, 2.212, 2.225, 2.238]}, "charge_0": {"change_in_formation_energy_meV": [722, 361, 0, -360, -718], "mean_distance_from_Mg_to_its_3_nearest_N_Å": [1.952, 1.969, 1.988, 2.007, 2.027], "mean_distance_from_S_to_its_3_nearest_Al_Å": [2.165, 2.176, 2.188, 2.201, 2.213]}, "(+1/0)_above_the_valence_band_eV": [0.425, 0.368, 0.29, 0.227, 0.177]}, "uniaxial_stress_along_[1 0 0]_unless_another_is_named": {"strain_%": [-1.0, 0.0, 1.0], "stress_GPa": [-3.53, 0.0, 3.35], "volume_change_per_unit_strain": 0.51, "band_gap_eV": [5.698, 5.623, 5.544], "charge_+1": {"direction": ["[1 0 0]", null, "[1 1 0]"], "change_in_formation_energy_meV": [90, 0, -118], "the_same_at_the_conduction_band_meV": [166, 0, -197], "mean_distance_from_Mg_to_its_3_nearest_N_Å": [2.005, 2.012, 2.019], "mean_distance_from_S_to_its_3_nearest_Al_Å": [2.207, 2.212, 2.216]}, "charge_0": {"change_in_formation_energy_meV": [126, 0, -130], "mean_distance_from_Mg_to_its_3_nearest_N_Å": [1.981, 1.988, 1.994], "mean_distance_from_S_to_its_3_nearest_Al_Å": [2.184, 2.188, 2.193]}, "(+1/0)_above_the_valence_band_eV": [0.325, 0.29, 0.278]}}, "run_times": ["HSE06 relaxation and search for lower states of the perfect supercell, in the DFT code (300 atoms): 30 s on one H100.", "HSE06 relaxation and search for lower states, in the DFT code, 2 runs (300 atoms): 34 to 36 s each on one H100.", "HSE06 relaxations and searches for lower states under strain of the perfect supercell, in the DFT code, 4 runs (300 atoms): 50 to 97 s each on one H200.", "HSE06 relaxations and searches for lower states under strain, in the DFT code, 2 runs (300 atoms): 212 to 223 s each on one H100.", "DD-r²SCAN relaxation and search for lower states of the perfect supercell, in the DFT code (300 atoms): 43 s on one H200.", "DD-r²SCAN relaxation and search for lower states, in the DFT code, 2 runs (300 atoms): 45 to 51 s each on one H100.", "r²SCAN relaxation and search for lower states of the perfect supercell, in the DFT code (300 atoms): 66 s on 16 vCPUs (AMD EPYC).", "r²SCAN relaxation and search for lower states, in the DFT code, 2 runs (300 atoms): 140 to 369 s each on 16 vCPUs (AMD EPYC 9755, Intel Xeon 6975P-C)."]}